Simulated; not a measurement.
{"material": "amorphous La₄₀Si₃₅Al₂₅ oxide", "family": "silicate, aluminate and oxynitride glasses", "design": {"Al": 25, "Mg": 0, "Sr": 0, "La": 40, "Y": 0, "Sc": 0, "Ta": 0, "Ti": 0, "nitrogen": 0}, "nominal_atomic_percent": {"La": 14.95, "Si": 13.08, "Al": 9.35, "O": 62.62}, "method": "One small cell of this glass, which a learned potential quenched from the melt. r²SCAN in the DFT code relaxed the atoms without spin, in a cell whose volume the potential had set, and HSE06 was run on the result. A gap lies between a cell's highest filled and lowest empty levels at Γ, so tail and defect states count. The formation energy is from the elements' crystals and O₂ and N₂ molecules, with no correction. The quench is many orders of magnitude faster than any real melt's, and the glass has no hydrogen or pores, so a deposited film may be denser or lighter. This composition may crystallise or unmix when it is really melted.", "check_against_measurements": "None of these values has been checked against measurements.", "atoms_in_the_cell": {"Al": 8, "La": 12, "O": 50, "Si": 10}, "shows_crystalline_order": false, "formation_energy_ev_per_atom": -3.338, "r2scan_gap_ev": 4.714, "hse06_gap_ev": 5.802, "relaxation": {"converged": true, "steps": 6, "energy_change_ev": -0.112, "largest_force_left_ev_per_angstrom": 0.046}, "structure_from_the_learned_potential": {"cubic_cell_side_angstrom": 10.475, "positions_angstrom": {"Al": [[3.1, 3.617, 2.773], [4.027, 2.975, 5.28], [8.451, 8.879, 3.267], [5.811, 8.005, 2.097], [1.678, 0.682, 5.111], [1.278, 3.344, 6.58], [4.113, 8.739, 9.651], [5.706, 9.812, 7.066]], "La": [[8.016, 5.495, 2.59], [10.103, 6.214, 8.913], [1.104, 0.101, 8.839], [3.337, 0.046, 1.732], [3.909, 5.571, 7.584], [9.038, 0.477, 5.908], [8.535, 2.872, 9.422], [0.831, 7.789, 5.323], [7.68, 7.137, 6.126], [3.991, 5.834, 0.585], [0.021, 1.918, 2.193], [7.865, 9.518, 9.424]], "O": [[10.146, 4.394, 2.064], [7.999, 0.153, 3.211], [9.25, 8.771, 4.808], [2.316, 2.078, 2.696], [2.219, 4.981, 2.116], [1.545, 2.446, 8.085], [1.184, 9.535, 1.515], [8.557, 4.684, 7.626], [4.684, 8.921, 5.993], [4.854, 9.111, 3.264], [6.78, 9.44, 1.243], [2.414, 2.284, 5.573], [5.661, 5.453, 9.289], [0.348, 6.433, 3.546], [7.529, 2.71, 6.234], [2.869, 4.175, 9.675], [3.303, 7.299, 4.544], [9.244, 0.729, 8.4], [0.21, 0.965, 4.212], [8.319, 5.033, 5.01], [4.916, 2.313, 3.96], [7.415, 9.385, 6.915], [6.542, 6.754, 0.887], [4.996, 6.31, 2.854], [7.11, 3.433, 2.674], [7.181, 7.675, 3.391], [4.931, 3.422, 6.706], [1.28, 1.962, 0.09], [4.562, 3.613, 1.781], [0.741, 6.776, 0.977], [10.074, 3.157, 6.031], [1.85, 4.967, 6.784], [5.577, 0.978, 6.557], [8.337, 1.099, 0.756], [3.611, 4.526, 4.347], [0.189, 4.08, 9.571], [3.346, 7.275, 9.034], [9.318, 8.336, 1.856], [4.391, 8.259, 0.88], [5.502, 9.317, 8.738], [5.359, 6.066, 5.584], [0.979, 10.259, 6.485], [10.265, 8.623, 9.888], [6.498, 2.31, 8.663], [2.693, 9.879, 4.391], [5.854, 1.283, 1.82], [9.907, 7.152, 6.91], [7.745, 7.167, 8.92], [3.099, 10.147, 9.88], [8.163, 5.062, 10.407]], "Si": [[7.253, 0.424, 1.781], [4.392, 6.029, 4.31], [0.728, 5.627, 2.221], [0.194, 8.381, 0.999], [1.572, 3.226, 9.547], [6.132, 2.368, 7.117], [3.972, 8.862, 4.572], [7.002, 6.106, 9.924], [5.686, 2.732, 2.592], [8.65, 3.969, 6.179]]}}, "structure_relaxed_by_dft": {"cubic_cell_side_angstrom": 10.475, "positions_angstrom": {"Al": [[3.1, 3.635, 2.753], [4.035, 2.96, 5.267], [8.447, 8.873, 3.275], [5.807, 8.006, 2.104], [1.67, 0.682, 5.102], [1.28, 3.352, 6.575], [4.108, 8.728, 9.645], [5.701, 9.813, 7.072]], "La": [[8.016, 5.489, 2.583], [10.116, 6.208, 8.937], [1.1, 0.114, 8.845], [3.34, 0.023, 1.701], [3.89, 5.545, 7.601], [9.041, 0.478, 5.944], [8.52, 2.865, 9.469], [0.829, 7.764, 5.314], [7.701, 7.135, 6.14], [3.994, 5.85, 0.57], [10.474, 1.915, 2.2], [7.877, 9.511, 9.415]], "O": [[10.168, 4.39, 2.039], [7.991, 0.142, 3.212], [9.24, 8.745, 4.822], [2.292, 2.115, 2.703], [2.237, 5.016, 2.114], [1.583, 2.441, 8.066], [1.195, 9.531, 1.546], [8.55, 4.699, 7.61], [4.673, 8.926, 6.003], [4.839, 9.116, 3.259], [6.78, 9.427, 1.23], [2.411, 2.284, 5.559], [5.672, 5.485, 9.287], [0.338, 6.422, 3.535], [7.537, 2.704, 6.22], [2.815, 4.226, 9.66], [3.297, 7.301, 4.566], [9.246, 0.709, 8.382], [0.204, 0.958, 4.196], [8.364, 5.027, 4.997], [4.931, 2.285, 3.964], [7.415, 9.394, 6.924], [6.546, 6.751, 0.897], [4.99, 6.314, 2.858], [7.133, 3.395, 2.679], [7.175, 7.679, 3.403], [4.934, 3.432, 6.683], [1.265, 1.96, 0.068], [4.586, 3.613, 1.792], [0.738, 6.778, 0.968], [10.07, 3.126, 6.058], [1.816, 4.992, 6.765], [5.57, 0.981, 6.559], [8.335, 1.06, 0.756], [3.622, 4.521, 4.341], [0.163, 4.053, 9.507], [3.33, 7.269, 9.025], [9.318, 8.339, 1.868], [4.384, 8.256, 0.876], [5.498, 9.302, 8.736], [5.367, 6.081, 5.601], [0.954, 10.279, 6.478], [10.281, 8.65, 9.905], [6.502, 2.361, 8.642], [2.689, 9.878, 4.404], [5.854, 1.275, 1.807], [9.932, 7.225, 6.957], [7.766, 7.158, 8.934], [3.11, 10.139, 9.892], [8.165, 5.066, 10.441]], "Si": [[7.246, 0.4, 1.781], [4.397, 6.035, 4.324], [0.737, 5.627, 2.209], [0.197, 8.389, 1.009], [1.555, 3.224, 9.521], [6.131, 2.384, 7.1], [3.963, 8.864, 4.579], [7.012, 6.105, 9.94], [5.699, 2.716, 2.599], [8.659, 3.966, 6.177]]}}, "run_times": ["a learned potential's quench at 7 K/ps in LAMMPS, 4 melts to a run, 4 runs (399 to 401 atoms): 2,427 to 2,441 s each on 4 vCPUs (AMD EPYC).", "a learned potential's quench of 6 small cells in LAMMPS (80 atoms): 325 s on 4 vCPUs (AMD EPYC).", "r²SCAN relaxation, 6 runs (80 to 83 atoms): 34 to 70 s each on 16 vCPUs (AMD EPYC, Intel Xeon).", "r²SCAN single point, 6 runs (80 to 83 atoms): 8 to 20 s each on 16 vCPUs (Intel Xeon).", "HSE06 single point, 6 runs (80 to 83 atoms): 17 to 44 s each on 16 vCPUs (Intel Xeon)."]}